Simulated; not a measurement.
{"reaction": "Sn(CH3)4 + Si(CH3)3(N(CH3)2) → Sn(N(CH3)2)(CH3)3 + Si(CH3)4", "what": "Exchange of ligands in the gas: CH3 on Sn changes places with N(CH3)2 on the Si of Si(CH3)3(N(CH3)2).", "about": "One reaction of two uncharged molecules in the gas. The first is a precursor for atomic layer or chemical vapour deposition, a fragment of one or the product of its earlier exchanges, and the other a co-reactant, etchant, by-product or radical that it may meet. Such reactions run where doses overlap, and are only analogues of those on a surface. The reaction was listed by rule, so the same pair may react faster in another way, and its molecules may never have been made. Each is taken as a monomer, though some, such as BH3 and many of Al's, dimerise. Formulas show which atoms are joined, and no multiple bonds.", "method": {"program": "PySCF 2.15.1, in Gaussian basis sets with density fitting. Elements beyond Kr have scalar-relativistic core potentials, and lighter ones no relativity.", "search": "The learned potential OrbMol-v2 searched each molecule's shapes, conformers and spins. It sought the path from random guesses with the bonds half made, and by drawing the free molecules together, and followed each saddle down on both sides. Isomers of one complex are taken to interconvert freely.", "structures": "The lowest few forms of each molecule and the lowest path's saddles were relaxed in ωB97X-D3(BJ), in def2-TZVP with def2-SVP on C and H. So were that path's intermediates, and the reactants' complex and the deepest one where the potential binds them by over 34 kJ/mol, in one whole spin. That functional also gave the harmonic vibrations (by finite differences), the dipoles, the Mayer bond orders and the Hirshfeld charges, whose free atoms are spherical, spin-restricted Hartree–Fock ones.", "energies": "Single points on those structures in def2-TZVPD, with no counterpoise correction. ωB97M-V is the main method, and each molecule has the spin that is lowest in it. Open shells are unrestricted, and so is a singlet saddle, pair's complex or molecule with a partly filled d shell, where ωB97X-D3(BJ) finds that lower. Those states were tested for stability only in that functional, from which the others start. The d⁰ molecules of Cr, Ru and Os were tested too, unless a doubt says otherwise, but are taken as open shells only where all four functionals prefer that by 8 kJ/mol or more, since exact exchange favours it. Other singlet molecules are restricted and untested. r²SCAN has no exact exchange, and usually puts barriers too low. Spin–orbit coupling is left out, but for the levels of free O, OH and halogen atoms, which are from separate first-order PBE0 runs in our DFT code.", "CCSD(T)": "On restricted Hartree–Fock orbitals with a frozen core, in def2-TZVPP, plus MP2's change on going to def2-QZVPP. It isn't extrapolated to a complete basis. Transition metals' outer s and p shells, and the d shells of Ga to Br and In to I, are correlated in these valence bases with no counterpoise correction, which overbinds their saddles and complexes (by up to 26 kJ/mol, or 39%, in a few tests in MP2).", "thermal_terms": "Ideal gases at 1 bar, of rigid rotors with unscaled harmonic vibrations, each in one conformer. The entropy of modes under about 100 cm⁻¹ is damped by Grimme's formula. All the methods share these terms.", "rates": "Transition-state theory from the free reactants over each saddle, with Eckart's tunnelling. That is in series with their meeting, as hard spheres 5 Å across, and with the products' parting, by detailed balance with such a meeting (or for a single product, with its falling apart at kT/h). They're forward rates, in the limit of high pressure, with any complex in a steady state. An error of 10 kJ/mol changes one eightfold at 300 °C. The shared entropies' error can be tenfold too, and isn't in the spread."}, "known_errors": ["Against measurements on small molecules, ωB97M-V missed three of our five marks. Its reaction enthalpies are off by 7 kJ/mol on average (8%) in 27 cases with no transition metal, which passed, and by 20 (24%) in 14 with one, which missed. Its 16 rates of abstraction are off threefold on average, which passed. Its 12 other rates are off twentyfold, and their changes between like cases by 106%, which missed. The worst are its only two of transition metals: Ti(NMe2)4 with NH3 is ten million times too slow, for no known reason, and Fe(CO)4 with H2, which changes spin, 20,000 times too fast. Its 20 activation energies are off by 7 kJ/mol (42%), which missed. In that order CCSD(T), which lacks that Ti case, is off by 6%, 16%, elevenfold, eightfold and 21%. Four more cases have no calculated rate. Nearly all the rates are of silanes and germanes, and none is of Mo, W, Ru, Rh or Ir, nor of an exchange between centres, a silylation, an addition to an oxo or a transfer of O.", "In 47 random cases with a rate, most of them small, a separate search from other random starts gave one over ten times higher in 1 (2%), by 300,000 times, and over ten times lower in 2.", "DFT refines only the potential's lowest saddle for a stage, unless that fails. "], "molecules": {"Sn(CH3)4": {"spin": "singlet", "reacting_bonds": ["Sn–C 2.14 Å, order 1.02"], "charges_e": ["Sn +0.52"], "dipole_D": 0.0, "symmetry_number": 12}, "Si(CH3)3(N(CH3)2)": {"spin": "singlet", "reacting_bonds": ["Si–N 1.74 Å, order 1.07"], "charges_e": ["Si +0.41"], "dipole_D": 0.31, "symmetry_number": 1}, "Sn(N(CH3)2)(CH3)3": {"spin": "singlet", "reacting_bonds": ["Sn–N 2.03 Å, order 0.82"], "charges_e": ["Sn +0.56"], "dipole_D": 0.98, "symmetry_number": 1}, "Si(CH3)4": {"spin": "singlet", "reacting_bonds": ["Si–C 1.88 Å, order 1.12"], "charges_e": ["Si +0.39"], "dipole_D": 0.0, "symmetry_number": 12}}, "reaction_enthalpy_at_298_K_kJ_mol": {"ωB97M-V": 38.0, "PW6B95-D3(BJ)": 37.6, "PBE0-D3(BJ)": 36.0, "r²SCAN-D4": 34.5, "CCSD(T)": 35.2, "range": "3.5 kJ/mol, 10% of their mean size", "signs": "agree"}, "of_which_zero_point_kJ_mol": -0.9, "reaction_entropy_at_298_K_J_mol_K": -5.9, "ωB97M-V_reaction_free_energy_at_1_bar_kJ_mol": {"100 °C": 40.1, "200 °C": 40.6, "300 °C": 41.0, "400 °C": 41.4}, "paths": [{"whole_spin": "singlet", "tries": 128, "path": "The lowest found. A lower one may exist.", "stages": [{"imaginary_mode_cm-1": "195i", "enthalpy_over_the_free_reactants_at_298_K_kJ_mol": {"ωB97M-V": 199.6, "PW6B95-D3(BJ)": 196.8, "PBE0-D3(BJ)": 204.4, "r²SCAN-D4": 201.1, "range": "7.6 kJ/mol, 4% of their mean size", "signs": "agree"}, "of_which_zero_point_kJ_mol": 14.5, "entropy_at_298_K_J_mol_K": -234.9, "parting": ["Sn–C 2.60 Å, order 0.38", "Si–N 1.89 Å, order 0.67"], "forming": ["Sn–N 2.18 Å, order 0.49", "Si–C 2.30 Å, order 0.58"], "charge_on_the_first_reactants_atoms_e": -0.05, "structure_Å": "Sn 0.00 0.00 0.00; C 1.63 0.51 1.27; H 1.58 1.56 1.60; H 1.63 -0.13 2.17; H 2.57 0.33 0.73; C -1.29 1.26 1.87; H -2.16 1.78 2.31; H -0.82 2.06 1.27; H -0.61 1.07 2.72; C -0.74 1.34 -1.47; H -1.59 0.88 -2.01; H 0.06 1.53 -2.20; H -1.08 2.29 -1.04; C 1.01 -1.45 -1.26; H 1.34 -2.35 -0.72; H 1.92 -0.95 -1.64; H 0.42 -1.77 -2.13; C -0.84 -2.12 1.88; H -1.55 -2.83 2.34; H -0.53 -1.40 2.64; H 0.04 -2.68 1.54; N -1.47 -1.42 0.75; C -1.85 -2.40 -0.29; H -2.54 -3.15 0.11; H -2.34 -1.88 -1.12; H -0.96 -2.91 -0.66; Si -2.87 -0.34 1.42; C -4.27 -1.68 1.16; H -4.54 -1.88 0.12; H -5.17 -1.28 1.65; H -4.06 -2.65 1.65; C -3.65 0.88 0.21; H -3.70 0.43 -0.79; H -3.16 1.86 0.13; H -4.70 1.04 0.52; C -3.11 -0.32 3.31; H -2.25 0.02 3.90; H -3.94 0.38 3.51; H -3.44 -1.31 3.67"}]}], "rates": {"°C": [100, 200, 300, 400], "log10_rate_constant_cm3_per_molecule_and_s": {"ωB97M-V": [-46.5, -40.4, -36.3, -33.4], "PW6B95-D3(BJ)": [-46.1, -40.0, -36.0, -33.1], "PBE0-D3(BJ)": [-47.2, -40.9, -36.7, -33.7], "r²SCAN-D4": [-46.7, -40.5, -36.4, -33.5], "range": [1.1, 0.9, 0.7, 0.6]}, "ωB97M-V_log10_chance_per_collision": [-37.0, -30.8, -26.8, -23.9], "ωB97M-V_limited_at_300_°C_by": "a saddle", "ωB97M-V_tunnelling_factor_at_the_highest_saddle": [1.0, 1.0, 1.0, 1.0]}, "run_times": ["search over shapes, conformers and spins, with the learned potential OrbMol-v2, 4 runs (17 to 22 atoms): 30 to 84 s each on 4 vCPUs (AMD EPYC).", "ωB97X-D3(BJ) relaxations and vibrations, and single points in four functionals, in PySCF, 4 runs (17 to 22 atoms): 282 to 1,235 s each on 8 vCPUs (AMD EPYC).", "search for a reaction's path, with the learned potential OrbMol-v2, 2 runs (39 atoms): 2,088 to 2,620 s each on 16 vCPUs (AMD EPYC).", "ωB97X-D3(BJ) saddle search and vibrations, and single points in four functionals, in PySCF (39 atoms): 5,236 s on 16 vCPUs (AMD EPYC).", "CCSD(T) in a triple-zeta basis, and MP2 in that and a quadruple-zeta one, in PySCF, 2 runs (17 atoms): 1,135 to 1,463 s each on 16 vCPUs (AMD EPYC).", "CCSD(T) in a triple-zeta basis, and MP2 in that and a quadruple-zeta one, in PySCF, 2 runs (22 atoms): 2,165 to 4,332 s each on 32 vCPUs (AMD EPYC, Intel Xeon)."]}